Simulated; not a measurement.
{"material": "P-3m1 GeSb₄Te₇(0001) on F-43m SiC(110)", "family": "junctions of semiconductors and insulators", "design": {"substrate": "SiC", "film": "GeSb4Te7", "fit": 1}, "method": "Our DFT code. r²SCAN+rVV10 with PAW at 480 eV and a dipole correction, on two stoichiometric slabs that meet at one interface, in vacuum. A metal's slab is about 12 Å thick, and another's about 18 to 22 Å, or less in the densest crystals. The learned potential PET-MAD, with D3, thins the strained film, relaxes each slab's far face, and searches the placings of a few stored endings. It moves a magnetic metal, and some other magnets, only as a whole, and those thin as a usual metal does. For up to three pairs of endings, DFT then relaxes up to 6 Å on each side of the interface, with the rest of the film rigid, and the same atoms of each slab alone. The values are those of the pair with the highest work of separation less the cost of its two cuts, which is the potential's less what the bare slabs gain in DFT. Band edges are the unstrained bulk crystals' in HSE06, plus spin–orbit shifts from r²SCAN in VASP where an element is as heavy as Cu (in a magnet, only with Se, Br, Te or I). They are lined up by the atoms' potentials in each slab's middle, and followed to the interface along any field there. Where a metal's carriers enter r²SCAN's own bands, they are read just behind the relaxed atoms. The crystals were relaxed once beforehand in VASP's r²SCAN+rVV10, and PET-MAD ranked their faces.", "check_against_measurements": {"summary": "The valence offsets were compared with published measurements on 103 pairs, whatever face was measured, and the conduction offsets on 40, many of them derived from measured gaps. They were 0.91 and 0.93 eV off (root mean square). Half of the valence offsets were within 0.38 eV, but 19 missed by over 1 eV, and the worst by 3.9 eV. Sorted afterwards, those with a face that is said to be made neutral by a partly filled plane, or with a warning of a field, did no better than predicting no change, and those with a gap of over 6 eV were about 1.2 eV off. The work and the dipole are unchecked. About a fifth of the library was added after this comparison: most of its magnets, ordered alloys and semimetals, every crystal of over 24 atoms, and those with Pr, Nd or a noble gas.", "properties": {"valence offset": {"bar": "missed, with a mean error in a change of 0.92 eV, against a bar of 0.35 and 1.76 for predicting no change", "least_change_taken_as_resolved": "0.95 eV"}, "conduction offset": {"bar": "missed, with a mean error in a change of 0.70 eV, against a bar of 0.35 and 1.42 for predicting no change", "least_change_taken_as_resolved": "0.95 eV"}}}, "known_limit": "Our DFT code often warns that a k-mesh, which is shifted off Γ, lacks the crystal's symmetry. For 107 bulk crystals with that warning, the HSE06 gaps were within 0.1 eV of VASP's. Its effect on the slabs is untested.", "no_result": "The band edges of bulk GeSb₄Te₇ couldn't be calculated, so no DFT was run on the interface. The electrons did not reach self-consistency.", "run_times": ["structure search with the learned potential PET-MAD and D3 (168 atoms): 362 s on 16 vCPUs (Intel Xeon).", "r²SCAN+rVV10 potentials and edges of a bulk crystal in our DFT code, 2 runs (2 to 12 atoms): 6 to 17 s each on 16 vCPUs (AMD EPYC, Intel Xeon).", "HSE06 band edges of a bulk crystal in our DFT code, 2 runs (2 to 12 atoms): 8 to 36 s each on 16 vCPUs (AMD EPYC, Intel Xeon).", "a step, with no result: 393 s on 16 vCPUs (AMD EPYC)."]}